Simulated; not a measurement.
{"material": "Pm-3m LaAlO₃(100) on P6₃mc GaN(11-20)", "family": "junctions of semiconductors and insulators", "design": {"substrate": "GaN", "film": "LaAlO3 Pm-3m", "fit": 1}, "method": "One abrupt interface between two stoichiometric slabs in vacuum, at 0 K, with the film strained to the substrate. Indices are on the axes of each space group's standard setting. Each crystal was relaxed beforehand in r²SCAN+rVV10 in VASP. The learned potential PET-MAD ranked its faces and endings, and with D3 chose the arrangement, and but for magnetic metals and some other magnets set the film's thinning and inner displacements and each slab's far face, which DFT holds as they are. r²SCAN+rVV10 in our DFT code (PAW, 480 eV, dipole correction) relaxed up to 6 Å on each side of the interface, and the same atoms of each slab alone, for up to three pairs of endings. The values are those of the pair with the highest work of separation less the cost of its two cuts, which is the potential's less what the bare slabs gain in DFT. Band edges are those of the unstrained bulk crystals in HSE06, plus any spin–orbit shift from r²SCAN in VASP, lined up by the atoms' potentials in each slab's middle, and followed to the interface along any field there.", "check_against_measurements": {"summary": "The valence offsets were compared with published measurements on 103 pairs, whatever face was measured, and the conduction offsets on 40, many of them derived from measured gaps. They were 0.91 and 0.93 eV off (root mean square). Half of the valence offsets were within 0.38 eV, but 19 missed by over 1 eV, and the worst by 3.9 eV. Sorted afterwards, those with a face that is said to be made neutral by a partly filled plane, or with a warning of a field, did no better than predicting no change, and those with a gap of over 6 eV were about 1.2 eV off. The work and the dipole are unchecked. About a fifth of the library was added after this comparison: most of its magnets, ordered alloys and semimetals, every crystal of over 24 atoms, and those with Pr, Nd or a noble gas.", "properties": {"valence offset": {"bar": "missed, with a mean error in a change of 0.92 eV, against a bar of 0.35 and 1.76 for predicting no change", "least_change_taken_as_resolved": "0.95 eV"}, "conduction offset": {"bar": "missed, with a mean error in a change of 0.70 eV, against a bar of 0.35 and 1.42 for predicting no change", "least_change_taken_as_resolved": "0.95 eV"}}}, "warnings": ["Nothing tests how far the two crystals would react in time, or whether this interface could be grown. Other faces, endings or oxygen contents can give very different values."], "caution": "Some of these results are doubtful; see the notes after them.", "substrate": {"formula": "GaN", "space_group": "P6_3mc", "lattice_lengths_A": [3.182, 3.182, 5.183], "face": "(11-20)", "cells_in_the_ending": 1, "outer_planes_before_relaxing": "Ga₂N₂, Ga₂N₂ at 1.6 Å", "on_the_relaxed_bare_face": "each element's outermost atom lies at a depth of 0.0 Å for N and 0.2 Å for Ga", "hse06_gap_eV": 3.2, "r2scan_rvv10_gap_without_spin_orbit_coupling_eV": 2.32, "spin_orbit_coupling_included": true, "bare_ionisation_energy_eV": 6.63, "bare_electron_affinity_eV": 3.43}, "film": {"formula": "LaAlO3", "space_group": "Pm-3m", "lattice_lengths_A": [3.775, 3.775, 3.775], "face": "(100)", "cells_in_the_ending": 4, "outer_planes_before_relaxing": "Al₄O₇, La₄O₄ at 1.9 Å", "on_the_relaxed_bare_face": "each element's outermost atom lies at a depth of 0.0 Å for O, 0.1 Å for Al and 1.9 Å for La", "note": "The lattice lengths are the unstrained crystal's, and the bare levels the strained film's.", "hse06_gap_eV": 4.87, "r2scan_rvv10_gap_without_spin_orbit_coupling_eV": 4.0, "spin_orbit_coupling_included": true, "bare_ionisation_energy_eV": 7.07, "bare_electron_affinity_eV": 2.2}, "fit": "4 cells of LaAlO₃(100) on 2 of GaN(11-20), with [001] along [1-101], in 57.1 Å² and 196 atoms; the film is strained by +3.2% and −2.9% in the plane and +0.1% along its normal", "values": {"valence_offset_eV": -1.98, "conduction_offset_eV": -0.32, "work_of_separation_J_per_m2": 2.57, "shortest_distance_across_A": 1.87, "interface_dipole_eV": -1.54, "alignment": "staggered (type II), with the lower conduction edge in LaAlO₃ and the higher valence edge in GaN"}, "standard_errors": {}, "definitions": {"valence_offset_eV": "The film's valence edge less the substrate's.", "conduction_offset_eV": "The film's conduction edge less the substrate's.", "work_of_separation_J_per_m2": "The energy to part the interface into two relaxed slabs, with the film still strained.", "shortest_distance_across_A": "The shortest distance between an atom of the substrate and one of the film.", "interface_dipole_eV": "How far joining raises the film's levels against the substrate's, from where a common vacuum level puts them."}, "search": ["the learned potential PET-MAD, with D3's dispersion, relaxed 32 placings of 3 pairs of endings, and has a work of separation of 2.55 J/m² for this one", "GaN ends, before relaxing and in one cell of its face, in Ga₂N₂, Ga₂N₂ at 1.6 Å", "LaAlO₃(100) is made neutral by a partly filled outer plane, and ends, before relaxing and in 4 cells of its face, in Al₄O₇, La₄O₄ at 1.9 Å"], "other_endings": ["in the same DFT with LaAlO₃ ending in O, La₄O₄ at 1.9 Å, which ranks 0.36 J/m² behind: valence offset −1.83 eV, conduction offset −0.16 eV, dipole −2.29 eV and work of separation 2.20 J/m², with a bare ionisation energy of 6.17 eV for LaAlO₃ and O–Ga nearest across (its joined cell's furthest atom, of O, moved 0.66 Å)", "in the same DFT with LaAlO₃ ending in La₂O₂, Al₄O₈ at 1.9 Å, which ranks 1.27 J/m² behind: valence offset −0.80 eV, conduction offset +0.87 eV, dipole −2.44 eV and work of separation 1.48 J/m², with a bare ionisation energy of 4.99 eV for LaAlO₃ and O–Ga nearest across (its joined cell's furthest atom, of Ga, moved 0.43 Å)"], "bonding": "shortest distance across 1.87 Å (Al–N, the film's atom first); contacts within 1.17 times their covalent radii and 0.7 Å of both atoms' shortest: Al–N 7.0 per nm² at 1.87–1.91 Å, O–Ga 7.0 per nm² at 1.92–2.11 Å", "structure": {"cell_A": [[5.183, 5.512, 0.0], [-5.183, 5.512, 0.0], [0.0, 0.0, 51.2]], "symbols": "Ga Ga N N Ga Ga N N Ga Ga N N Ga Ga N N Ga Ga N N Ga Ga N N Ga Ga N N Ga Ga N N Ga Ga N N Ga Ga N N Ga Ga N N Ga Ga N N Ga Ga N N Ga Ga N N Ga Ga N N Ga Ga N N Ga Ga N N Ga Ga N N Ga Ga N N Ga Ga N N Ga Ga N N Ga Ga N N Ga Ga N N Ga Ga N N O La O La O La O La O Al O O Al O O Al O O Al O O La O La O La O La O Al O O Al O O Al O O Al O O La O La O La O La O Al O O Al O O Al O O Al O O La O La O La O La O Al O O Al O O Al O O Al O O La O La O La O La O Al O O Al O Al O O Al O O", "substrate_atoms": 96, "positions_from_the_learned_potential_A": [[-0.13, 6.24, 6.96], [2.46, 4.78, 6.96], [-1.93, 6.45, 6.74], [0.66, 4.57, 6.74], [-0.0, 9.17, 8.28], [-2.59, 7.37, 8.28], [3.23, 3.68, 8.32], [0.64, 1.84, 8.32], [-0.01, 6.42, 9.94], [2.59, 4.6, 9.94], [-1.96, 6.44, 9.91], [0.63, 4.58, 9.91], [-0.0, 9.19, 11.51], [-2.59, 7.35, 11.51], [3.23, 3.67, 11.51], [0.64, 1.84, 11.51], [-0.0, 6.43, 13.1], [2.59, 4.59, 13.1], [-1.95, 6.43, 13.1], [0.64, 4.59, 13.1], [-0.0, 9.19, 14.69], [-2.59, 7.35, 14.69], [3.23, 3.67, 14.69], [0.64, 1.84, 14.69], [-0.0, 6.43, 16.28], [2.59, 4.59, 16.28], [-1.95, 6.43, 16.28], [0.64, 4.59, 16.28], [-0.0, 9.19, 17.87], [-2.59, 7.35, 17.87], [3.23, 3.67, 17.87], [0.64, 1.84, 17.87], [-0.0, 6.44, 19.47], [2.59, 4.59, 19.45], [-1.95, 6.43, 19.45], [0.64, 4.6, 19.45], [-0.0, 9.2, 21.05], [-2.59, 7.34, 21.04], [3.23, 3.66, 21.02], [0.64, 1.84, 21.04], [0.02, 6.47, 22.67], [2.6, 4.57, 22.61], [-1.94, 6.41, 22.64], [0.66, 4.64, 22.59], [0.01, 9.23, 24.27], [-2.64, 7.32, 24.18], [3.22, 3.63, 24.17], [0.6, 1.86, 24.2], [-0.13, 0.73, 6.96], [-2.72, 4.78, 6.96], [3.25, 6.45, 6.74], [0.66, 10.09, 6.74], [-0.0, 3.65, 8.28], [2.59, 7.37, 8.28], [-1.95, 3.68, 8.32], [0.64, 7.35, 8.32], [-0.01, 0.91, 9.94], [-2.6, 4.6, 9.94], [3.22, 6.44, 9.91], [0.63, 10.09, 9.91], [-0.0, 3.67, 11.51], [2.59, 7.35, 11.51], [-1.95, 3.67, 11.51], [0.64, 7.35, 11.51], [-0.0, 0.92, 13.1], [-2.59, 4.59, 13.1], [3.23, 6.43, 13.1], [0.64, 10.11, 13.1], [-0.0, 3.67, 14.69], [2.59, 7.35, 14.69], [-1.95, 3.67, 14.69], [0.64, 7.35, 14.69], [-0.0, 0.92, 16.28], [-2.59, 4.59, 16.28], [3.23, 6.43, 16.28], [0.64, 10.11, 16.28], [-0.0, 3.67, 17.87], [2.59, 7.35, 17.87], [-1.95, 3.67, 17.87], [0.64, 7.35, 17.87], [-0.0, 0.92, 19.46], [-2.6, 4.6, 19.45], [3.23, 6.43, 19.45], [0.64, 10.11, 19.46], [-0.0, 3.68, 21.03], [2.59, 7.35, 21.03], [-1.95, 3.67, 21.02], [0.64, 7.36, 21.06], [-0.01, 0.92, 22.63], [-2.6, 4.57, 22.62], [3.23, 6.39, 22.6], [0.63, 10.12, 22.64], [0.03, 3.76, 24.16], [2.65, 7.26, 24.2], [-1.92, 3.61, 24.13], [0.7, 7.4, 24.29], [1.11, 8.63, 44.46], [0.17, 4.25, 42.78], [-2.2, 4.44, 42.96], [2.37, 7.44, 43.27], [0.02, 6.61, 42.94], [-2.41, 6.97, 42.82], [0.22, 1.43, 43.07], [0.04, 9.94, 43.06], [2.74, 4.12, 43.05], [-2.44, 4.24, 41.08], [-1.21, 2.79, 41.12], [-1.09, 5.53, 40.84], [0.15, 6.94, 41.07], [1.5, 5.62, 41.03], [1.35, 8.44, 41.31], [0.1, 1.45, 41.13], [-3.66, 5.69, 41.08], [1.39, 2.89, 41.08], [2.76, 4.23, 41.11], [-1.22, 8.24, 41.1], [4.12, 5.5, 41.0], [0.16, 4.18, 39.16], [-2.51, 4.11, 39.2], [2.76, 6.96, 39.21], [0.22, 7.07, 39.2], [-2.45, 7.01, 39.18], [0.15, 1.49, 39.19], [0.15, 9.72, 39.19], [2.74, 4.16, 39.19], [-2.44, 4.21, 37.31], [-1.14, 2.83, 37.31], [-1.14, 5.58, 37.31], [0.15, 6.96, 37.31], [1.45, 5.58, 37.31], [1.45, 8.34, 37.31], [0.15, 1.45, 37.31], [-3.74, 5.58, 37.31], [1.45, 2.83, 37.31], [2.74, 4.21, 37.31], [-1.14, 8.34, 37.31], [4.04, 5.58, 37.31], [0.15, 4.21, 35.42], [-2.44, 4.21, 35.42], [2.74, 6.96, 35.42], [0.15, 6.96, 35.42], [-2.44, 6.96, 35.42], [0.15, 1.45, 35.42], [0.15, 9.72, 35.42], [2.74, 4.21, 35.42], [-2.44, 4.21, 33.53], [-1.14, 2.83, 33.53], [-1.14, 5.58, 33.53], [0.15, 6.96, 33.53], [1.45, 5.58, 33.53], [1.45, 8.34, 33.53], [0.15, 1.45, 33.53], [-3.74, 5.58, 33.53], [1.45, 2.83, 33.53], [2.74, 4.21, 33.53], [-1.14, 8.34, 33.53], [4.04, 5.58, 33.53], [0.15, 4.21, 31.64], [-2.44, 4.21, 31.64], [2.74, 6.96, 31.64], [0.15, 6.96, 31.64], [-2.44, 6.96, 31.64], [0.15, 1.45, 31.64], [0.15, 9.72, 31.64], [2.74, 4.21, 31.64], [-2.45, 4.25, 29.73], [-1.16, 2.8, 29.68], [-1.11, 5.57, 29.78], [0.16, 6.93, 29.77], [1.46, 5.6, 29.85], [1.43, 8.34, 29.68], [0.16, 1.4, 29.76], [-3.72, 5.61, 29.87], [1.43, 2.84, 29.68], [2.74, 4.24, 29.75], [-1.16, 8.31, 29.67], [4.04, 5.57, 29.83], [0.19, 4.18, 27.92], [-2.56, 4.47, 27.8], [2.78, 6.94, 27.93], [0.32, 6.67, 27.66], [-2.43, 6.99, 27.89], [0.1, 1.11, 27.78], [0.14, 9.7, 27.87], [2.71, 4.52, 27.8], [-2.38, 4.32, 25.82], [-1.19, 2.98, 26.44], [-1.77, 6.04, 25.61], [-0.09, 6.7, 25.83], [0.8, 4.96, 25.59], [-0.03, 1.61, 25.97], [-4.16, 4.59, 25.66], [1.51, 2.67, 26.41], [2.63, 4.14, 25.91], [-1.0, 8.38, 26.4], [3.47, 6.11, 25.65]], "relaxed_positions_A": [[-0.13, 6.24, 6.96], [2.46, 4.78, 6.96], [-1.93, 6.45, 6.74], [0.66, 4.57, 6.74], [-0.0, 9.17, 8.28], [-2.59, 7.37, 8.28], [3.23, 3.68, 8.32], [0.64, 1.84, 8.32], [-0.01, 6.42, 9.94], [2.59, 4.6, 9.94], [-1.96, 6.44, 9.91], [0.63, 4.58, 9.91], [-0.0, 9.19, 11.51], [-2.59, 7.35, 11.51], [3.23, 3.67, 11.51], [0.64, 1.84, 11.51], [-0.0, 6.43, 13.1], [2.59, 4.59, 13.1], [-1.95, 6.43, 13.1], [0.64, 4.59, 13.1], [-0.0, 9.19, 14.69], [-2.59, 7.35, 14.69], [3.23, 3.67, 14.69], [0.64, 1.84, 14.69], [-0.0, 6.43, 16.28], [2.59, 4.59, 16.28], [-1.95, 6.43, 16.28], [0.64, 4.59, 16.28], [-0.0, 9.19, 17.87], [-2.59, 7.35, 17.87], [3.23, 3.67, 17.87], [0.64, 1.84, 17.87], [-0.0, 6.43, 19.47], [2.59, 4.59, 19.45], [-1.95, 6.43, 19.46], [0.64, 4.6, 19.45], [-0.01, 9.2, 21.05], [-2.59, 7.34, 21.05], [3.23, 3.66, 21.02], [0.64, 1.84, 21.05], [0.02, 6.46, 22.67], [2.6, 4.57, 22.62], [-1.94, 6.41, 22.64], [0.65, 4.63, 22.59], [0.01, 9.22, 24.26], [-2.65, 7.32, 24.19], [3.21, 3.63, 24.17], [0.6, 1.86, 24.2], [-0.13, 0.73, 6.96], [-2.72, 4.78, 6.96], [3.25, 6.45, 6.74], [0.66, 10.09, 6.74], [-0.0, 3.65, 8.28], [2.59, 7.37, 8.28], [-1.95, 3.68, 8.32], [0.64, 7.35, 8.32], [-0.01, 0.91, 9.94], [-2.6, 4.6, 9.94], [3.22, 6.44, 9.91], [0.63, 10.09, 9.91], [-0.0, 3.67, 11.51], [2.59, 7.35, 11.51], [-1.95, 3.67, 11.51], [0.64, 7.35, 11.51], [-0.0, 0.92, 13.1], [-2.59, 4.59, 13.1], [3.23, 6.43, 13.1], [0.64, 10.11, 13.1], [-0.0, 3.67, 14.69], [2.59, 7.35, 14.69], [-1.95, 3.67, 14.69], [0.64, 7.35, 14.69], [-0.0, 0.92, 16.28], [-2.59, 4.59, 16.28], [3.23, 6.43, 16.28], [0.64, 10.11, 16.28], [-0.0, 3.67, 17.87], [2.59, 7.35, 17.87], [-1.95, 3.67, 17.87], [0.64, 7.35, 17.87], [-0.0, 0.92, 19.46], [-2.6, 4.59, 19.45], [3.23, 6.43, 19.46], [0.64, 10.11, 19.46], [-0.01, 3.68, 21.03], [2.59, 7.35, 21.04], [-1.96, 3.67, 21.02], [0.64, 7.36, 21.06], [-0.01, 0.92, 22.64], [-2.6, 4.57, 22.62], [3.23, 6.39, 22.6], [0.63, 10.11, 22.64], [0.03, 3.76, 24.16], [2.65, 7.26, 24.2], [-1.91, 3.61, 24.13], [0.7, 7.39, 24.29], [1.11, 8.64, 44.5], [0.18, 4.26, 42.82], [-2.2, 4.44, 42.99], [2.38, 7.44, 43.3], [0.03, 6.62, 42.98], [-2.4, 6.97, 42.85], [0.23, 1.44, 43.11], [0.05, 9.95, 43.09], [2.75, 4.12, 43.08], [-2.43, 4.24, 41.12], [-1.2, 2.79, 41.15], [-1.09, 5.54, 40.88], [0.16, 6.95, 41.1], [1.51, 5.62, 41.07], [1.36, 8.45, 41.35], [0.11, 1.46, 41.17], [-3.66, 5.69, 41.12], [1.39, 2.89, 41.12], [2.77, 4.24, 41.14], [-1.21, 8.25, 41.13], [4.12, 5.5, 41.03], [0.16, 4.18, 39.2], [-2.51, 4.12, 39.24], [2.76, 6.97, 39.25], [0.22, 7.07, 39.23], [-2.45, 7.01, 39.21], [0.16, 1.49, 39.23], [0.15, 9.73, 39.23], [2.75, 4.17, 39.22], [-2.43, 4.21, 37.34], [-1.14, 2.83, 37.34], [-1.14, 5.59, 37.34], [0.16, 6.97, 37.34], [1.45, 5.59, 37.34], [1.45, 8.34, 37.34], [0.16, 1.45, 37.34], [-3.73, 5.59, 37.34], [1.45, 2.83, 37.34], [2.75, 4.21, 37.34], [-1.14, 8.34, 37.34], [4.04, 5.59, 37.34], [0.16, 4.21, 35.45], [-2.43, 4.21, 35.45], [2.75, 6.97, 35.45], [0.16, 6.97, 35.45], [-2.43, 6.97, 35.45], [0.16, 1.45, 35.45], [0.16, 9.72, 35.45], [2.75, 4.21, 35.45], [-2.43, 4.21, 33.56], [-1.14, 2.83, 33.56], [-1.14, 5.59, 33.56], [0.16, 6.97, 33.56], [1.45, 5.59, 33.56], [1.45, 8.34, 33.56], [0.16, 1.45, 33.56], [-3.73, 5.59, 33.56], [1.45, 2.83, 33.56], [2.75, 4.21, 33.56], [-1.14, 8.34, 33.56], [4.04, 5.59, 33.56], [0.16, 4.21, 31.67], [-2.43, 4.21, 31.67], [2.75, 6.97, 31.67], [0.16, 6.97, 31.67], [-2.43, 6.97, 31.67], [0.16, 1.45, 31.67], [0.16, 9.72, 31.67], [2.75, 4.21, 31.67], [-2.45, 4.25, 29.75], [-1.16, 2.8, 29.7], [-1.1, 5.57, 29.81], [0.17, 6.94, 29.8], [1.47, 5.62, 29.88], [1.43, 8.35, 29.72], [0.16, 1.4, 29.78], [-3.71, 5.62, 29.9], [1.43, 2.85, 29.7], [2.75, 4.24, 29.77], [-1.16, 8.31, 29.69], [4.05, 5.57, 29.86], [0.19, 4.18, 27.93], [-2.54, 4.48, 27.82], [2.78, 6.95, 27.95], [0.32, 6.69, 27.68], [-2.43, 6.99, 27.91], [0.11, 1.11, 27.8], [0.15, 9.69, 27.88], [2.72, 4.52, 27.83], [-2.37, 4.32, 25.82], [-1.2, 2.97, 26.45], [-1.77, 6.04, 25.62], [-0.09, 6.7, 25.83], [0.79, 4.96, 25.6], [-0.03, 1.62, 25.98], [-4.15, 4.55, 25.67], [1.51, 2.68, 26.42], [2.65, 4.14, 25.92], [-1.02, 8.39, 26.41], [3.48, 6.1, 25.67]], "largest_force_eV_per_A": 0.068}, "notes_on_the_results": {"warnings": ["LaAlO₃'s bare levels, and so the dipole, are those of its partly filled plane, and may be far from a real surface's. So may the line-up, where the crystals hardly bond.", "The crystals have begun to react or mix, and the values include that. These atoms have lost at least half of their shortest bonds to their own crystal, and are bonded to the other: 1 O of LaAlO₃ (from Al to Ga)."]}, "run_times": ["structure search with the learned potential PET-MAD and D3 (196 atoms): 659 s on 16 vCPUs (AMD EPYC).", "r²SCAN+rVV10 potentials and edges of a bulk crystal in our DFT code, 2 runs (4 to 5 atoms): 4 to 6 s each on 16 vCPUs (AMD EPYC, Intel Xeon).", "HSE06 band edges of a bulk crystal in our DFT code, 2 runs (4 to 5 atoms): 5 to 9 s each on 16 vCPUs (AMD EPYC, Intel Xeon).", "r²SCAN+rVV10 relaxation of a slab in our DFT code, 7 runs (96 to 196 atoms): 47 to 317 s each on 16 vCPUs (AMD EPYC).", "r²SCAN+rVV10 single point of a slab in our DFT code, 7 runs (96 to 196 atoms): 47 to 318 s each on 16 vCPUs (AMD EPYC)."]}